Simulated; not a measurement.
{"reaction": "TiCl4 + PH3 → Ti(PH2)Cl3 + HCl", "what": "Protolysis in the gas: the PH2 of PH3 takes the place of Cl on Ti, and that leaves with its H.", "about": "One reaction of two uncharged molecules in the gas. The first is a precursor for atomic layer or chemical vapour deposition, a fragment of one or the product of its earlier exchanges, and the other a co-reactant, etchant, by-product or radical that it may meet. Such reactions run where doses overlap, and are only analogues of those on a surface. The reaction was listed by rule, so the same pair may react faster in another way, and its molecules may never have been made. Each is taken as a monomer, though some, such as BH3 and many of Al's, dimerise. Formulas show which atoms are joined, and no multiple bonds.", "method": {"program": "PySCF 2.15.1, in Gaussian basis sets with density fitting. Elements beyond Kr have scalar-relativistic core potentials, and lighter ones no relativity.", "search": "The learned potential OrbMol-v2 searched each molecule's shapes, conformers and spins. It sought the path from random guesses with the bonds half made, and by drawing the free molecules together, and followed each saddle down on both sides. Isomers of one complex are taken to interconvert freely.", "structures": "The lowest few forms of each molecule and the lowest path's saddles were relaxed in ωB97X-D3(BJ), in def2-TZVP with def2-SVP on C and H. So were that path's intermediates, and the reactants' complex and the deepest one where the potential binds them by over 34 kJ/mol, in one whole spin. That functional also gave the harmonic vibrations (by finite differences), the dipoles, the Mayer bond orders and the Hirshfeld charges, whose free atoms are spherical, spin-restricted Hartree–Fock ones.", "energies": "Single points on those structures in def2-TZVPD, with no counterpoise correction. ωB97M-V is the main method, and each molecule has the spin that is lowest in it. Open shells are unrestricted, and so is a singlet saddle, pair's complex or molecule with a partly filled d shell, where ωB97X-D3(BJ) finds that lower. Those states were tested for stability only in that functional, from which the others start. The d⁰ molecules of Cr, Ru and Os were tested too, unless a doubt says otherwise, but are taken as open shells only where all four functionals prefer that by 8 kJ/mol or more, since exact exchange favours it. Other singlet molecules are restricted and untested. r²SCAN has no exact exchange, and usually puts barriers too low. Spin–orbit coupling is left out, but for the levels of free O, OH and halogen atoms, which are from separate first-order PBE0 runs in our DFT code.", "CCSD(T)": "On restricted Hartree–Fock orbitals with a frozen core, in def2-TZVPP, plus MP2's change on going to def2-QZVPP. It isn't extrapolated to a complete basis. Transition metals' outer s and p shells, and the d shells of Ga to Br and In to I, are correlated in these valence bases with no counterpoise correction, which overbinds their saddles and complexes (by up to 26 kJ/mol, or 39%, in a few tests in MP2).", "thermal_terms": "Ideal gases at 1 bar, of rigid rotors with unscaled harmonic vibrations, each in one conformer. The entropy of modes under about 100 cm⁻¹ is damped by Grimme's formula. All the methods share these terms.", "rates": "Transition-state theory from the free reactants over each saddle, with Eckart's tunnelling. That is in series with their meeting, as hard spheres 5 Å across, and with the products' parting, by detailed balance with such a meeting (or for a single product, with its falling apart at kT/h). They're forward rates, in the limit of high pressure, with any complex in a steady state. An error of 10 kJ/mol changes one eightfold at 300 °C. The shared entropies' error can be tenfold too, and isn't in the spread."}, "known_errors": ["Against measurements on small molecules, ωB97M-V missed three of our five marks. Its reaction enthalpies are off by 7 kJ/mol on average (8%) in 27 cases with no transition metal, which passed, and by 20 (24%) in 14 with one, which missed. Its 16 rates of abstraction are off threefold on average, which passed. Its 12 other rates are off twentyfold, and their changes between like cases by 106%, which missed. The worst are its only two of transition metals: Ti(NMe2)4 with NH3 is ten million times too slow, for no known reason, and Fe(CO)4 with H2, which changes spin, 20,000 times too fast. Its 20 activation energies are off by 7 kJ/mol (42%), which missed. In that order CCSD(T), which lacks that Ti case, is off by 6%, 16%, elevenfold, eightfold and 21%. Four more cases have no calculated rate. Nearly all the rates are of silanes and germanes, and none is of Mo, W, Ru, Rh or Ir, nor of an exchange between centres, a silylation, an addition to an oxo or a transfer of O.", "In 47 random cases with a rate, most of them small, a separate search from other random starts gave one over ten times higher in 1 (2%), by 300,000 times, and over ten times lower in 2.", "DFT refines only the potential's lowest saddle for a stage, unless that fails. "], "molecules": {"TiCl4": {"spin": "singlet", "reacting_bonds": ["Ti–Cl 2.16 Å, order 1.20"], "dipole_D": 0.0, "symmetry_number": 12}, "PH3": {"spin": "singlet", "reacting_bonds": ["H–P 1.42 Å, order 0.98"], "dipole_D": 0.72, "symmetry_number": 3}, "Ti(PH2)Cl3": {"spin": "singlet", "reacting_bonds": ["Ti–P 2.38 Å, order 1.14"], "dipole_D": 0.86, "symmetry_number": 1}, "HCl": {"spin": "singlet", "reacting_bonds": ["H–Cl 1.28 Å, order 0.99"], "dipole_D": 1.26, "symmetry_number": 1}}, "reaction_enthalpy_at_298_K_kJ_mol": {"ωB97M-V": 112.9, "PW6B95-D3(BJ)": 114.5, "PBE0-D3(BJ)": 111.1, "r²SCAN-D4": 120.9, "CCSD(T)": 115.5, "range": "9.8 kJ/mol, 9% of their mean size", "signs": "agree"}, "of_which_zero_point_kJ_mol": -5.1, "reaction_entropy_at_298_K_J_mol_K": 19.9, "ωB97M-V_reaction_free_energy_at_1_bar_kJ_mol": {"100 °C": 105.6, "200 °C": 103.5, "300 °C": 101.3, "400 °C": 98.9}, "paths": [{"whole_spin": "singlet", "tries": 192, "path": "The lowest found. A lower one may exist.", "stages": [{"saddle_between": "the reactants' complex and the products' complex, by descents in DFT", "imaginary_mode_cm-1": "885i", "enthalpy_over_the_free_reactants_at_298_K_kJ_mol": {"ωB97M-V": 155.3, "PW6B95-D3(BJ)": 146.2, "PBE0-D3(BJ)": 131.5, "r²SCAN-D4": 137.0, "CCSD(T)": 157.3, "range": "25.8 kJ/mol, 18% of their mean size", "signs": "agree"}, "of_which_zero_point_kJ_mol": -3.6, "entropy_at_298_K_J_mol_K": -130.2, "parting": ["Ti–Cl 2.59 Å, order 0.52", "H–P 1.74 Å, order 0.40"], "forming": ["Ti–P 2.49 Å, order 0.89", "H–Cl 1.49 Å, order 0.54"], "charge_on_the_first_reactants_atoms_e": -0.14, "structure_Å": "Ti 0.00 0.00 0.00; Cl 0.28 -0.06 2.16; Cl 1.14 1.75 -0.57; Cl -2.17 0.07 -0.17; Cl 0.07 -0.86 -2.44; P 1.29 -2.12 -0.13; H 2.13 -2.38 0.97; H 1.11 -1.73 -1.82; H 0.26 -3.05 0.10"}]}], "rates": {"°C": [100, 200, 300, 400], "log10_rate_constant_cm3_per_molecule_and_s": {"ωB97M-V": [-34.8, -30.1, -27.0, -24.7], "PW6B95-D3(BJ)": [-33.5, -29.1, -26.1, -24.0], "PBE0-D3(BJ)": [-31.4, -27.5, -24.8, -22.9], "r²SCAN-D4": [-32.2, -28.1, -25.3, -23.3], "CCSD(T)": [-35.0, -30.3, -27.1, -24.9], "range": [3.6, 2.8, 2.3, 2.0]}, "ωB97M-V_log10_chance_per_collision": [-25.4, -20.7, -17.7, -15.5], "ωB97M-V_limited_at_300_°C_by": "a saddle", "ωB97M-V_tunnelling_factor_at_the_highest_saddle": [1.7, 1.4, 1.2, 1.2]}, "run_times": ["search over shapes, conformers and spins, with the learned potential OrbMol-v2, 4 runs (2 to 7 atoms): 10 to 39 s each on 4 vCPUs (AMD EPYC, Intel Xeon).", "ωB97X-D3(BJ) relaxations and vibrations, and single points in four functionals, in PySCF, 2 runs (5 to 7 atoms): 186 to 220 s each on 8 vCPUs (AMD EPYC).", "ωB97X-D3(BJ) relaxations and vibrations, and single points in four functionals, in PySCF, 2 runs (2 to 4 atoms): 8 to 21 s each on 4 vCPUs (AMD EPYC).", "search for a reaction's path, with the learned potential OrbMol-v2, 2 runs (9 atoms): 195 to 293 s each on 16 vCPUs (AMD EPYC).", "ωB97X-D3(BJ) saddle search and vibrations, and single points in four functionals, in PySCF (9 atoms): 1,243 s on 8 vCPUs (AMD EPYC).", "CCSD(T) in a triple-zeta basis, and MP2 in that and a quadruple-zeta one, in PySCF (9 atoms): 1,793 s on 16 vCPUs (AMD EPYC).", "CCSD(T) in a triple-zeta basis, and MP2 in that and a quadruple-zeta one, in PySCF, 2 runs (5 to 7 atoms): 396 to 423 s each on 8 vCPUs (AMD EPYC).", "CCSD(T) in a triple-zeta basis, and MP2 in that and a quadruple-zeta one, in PySCF, 2 runs (2 to 4 atoms): 4 to 7 s each on 4 vCPUs (AMD EPYC)."]}